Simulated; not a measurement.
{"series": "Adsorption of the hydrides of Si, P, S and Cl on Si(100)-(2×1), with one F on each dimer atom", "what_changes": "the element", "about": "These values are gathered from the members' own records, and the series may have further members that aren't given here. A pair of members is compared in the methods that have both. The methods disagree on it if two put it in opposite orders, each by more than any stated margin, and it's otherwise too close to tell if one is within that margin. Signs are counted likewise. A percentage is null where the mean size is within the margin. Agreement between methods doesn't show that they're right.", "quantities": [{"quantity": "adsorption energy, in eV", "methods_and_checks": ["Plane-wave PAW DFT, with one adsorbate in a periodic slab's cell. A learned potential proposed the poses, r²SCAN+rVV10 relaxed the best, and the other functionals took its lowest structure, which they relaxed again on metals and left as it was elsewhere, so another form may be lower in them. Each value is for the lowest structure found in which the adsorbate stays whole, counted from the clean slab and the free adsorbate, and is negative for binding. A member that reacted in every start, or in effect in its lowest structure, is missing. Reactions weren't searched for and no barrier was calculated, so a member with no remark on a lower product may be only metastable too. Members can also differ in their cell, as each one's coverage shows, and unlike surfaces in their slab's thickness and in how fully they're ended."], "members": [{"member": "SiH4", "note": "0.8 per nm²; no bond to the surface; its class is unchecked against measurements", "r²SCAN+rVV10": -0.24, "rev-vdW-DF2": -0.21, "RPBE-D3": -0.16, "HSE06-D3": -0.27, "ωB97M-V": -0.28}, {"member": "PH3", "note": "0.8 per nm²; no bond to the surface; its class is unchecked against measurements", "r²SCAN+rVV10": -0.34, "rev-vdW-DF2": -0.29, "RPBE-D3": -0.22, "HSE06-D3": -0.36, "ωB97M-V": -0.37}, {"member": "H2S", "note": "0.8 per nm²; no bond to the surface; its class is unchecked against measurements", "r²SCAN+rVV10": -0.33, "rev-vdW-DF2": -0.28, "RPBE-D3": -0.24, "HSE06-D3": -0.31, "ωB97M-V": -0.34}, {"member": "HCl", "note": "0.8 per nm²; hydrogen-bonded; its class is unchecked against measurements", "r²SCAN+rVV10": -0.24, "rev-vdW-DF2": -0.19, "RPBE-D3": -0.1, "HSE06-D3": -0.22, "ωB97M-V": -0.26}], "agreement": {"margin": 0.05, "all methods": {"on_each_member's_sign": {"agree": 4, "disagree": 0}, "on_each_pair's_order": {"agree": 3, "disagree": 0, "too_close_to_tell": 3}}, "rev-vdW-DF2 against r²SCAN+rVV10": {"on_each_member's_sign": {"agree": 4, "disagree": 0}, "on_each_pair's_order": {"agree": 4, "disagree": 0, "too_close_to_tell": 2}, "mean_difference": 0.045, "mean_absolute_difference_as_percent_of_the_mean_size": 15.7, "mean_absolute_difference_in_changes_between_members_as_percent_of_their_mean_size": 15.4}, "RPBE-D3 against r²SCAN+rVV10": {"on_each_member's_sign": {"agree": 4, "disagree": 0}, "on_each_pair's_order": {"agree": 4, "disagree": 0, "too_close_to_tell": 2}, "mean_difference": 0.108, "mean_absolute_difference_as_percent_of_the_mean_size": 37.4, "mean_absolute_difference_in_changes_between_members_as_percent_of_their_mean_size": 53.8}, "HSE06-D3 against r²SCAN+rVV10": {"on_each_member's_sign": {"agree": 4, "disagree": 0}, "on_each_pair's_order": {"agree": 3, "disagree": 0, "too_close_to_tell": 3}, "mean_difference": -0.0025, "mean_absolute_difference_as_percent_of_the_mean_size": 7.8, "mean_absolute_difference_in_changes_between_members_as_percent_of_their_mean_size": 48.7}, "ωB97M-V against r²SCAN+rVV10": {"on_each_member's_sign": {"agree": 4, "disagree": 0}, "on_each_pair's_order": {"agree": 4, "disagree": 0, "too_close_to_tell": 2}, "mean_difference": -0.025, "mean_absolute_difference_as_percent_of_the_mean_size": 8.7, "mean_absolute_difference_in_changes_between_members_as_percent_of_their_mean_size": 25.6}}}]}